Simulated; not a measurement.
{"formula": "Ca2Ni6GeC", "space_group": "R-3m", "property": "Bader charges", "method": {"name": "r²SCAN, with Bader's analysis of the density", "program": "our DFT code", "known_error": "In our tests on over 100 crystals, our DFT code's and VASP's mean charges of an element differed by 0.01 e in the median, and by about 0.3 e at most, in perchlorates, where our DFT code's match a calculation with all the electrons."}, "notes": ["A Bader charge is not an oxidation state: in a salt it's usually smaller, and in an alloy it also counts how the atoms share the space.", "Our own script averages the atoms' charges, and gives any maximum of the density on a bond between two like atoms of a non-metal or metalloid to those atoms.", "Electrons between the atoms, as in an electride, count as an atom's unless the density has a maximum there."], "structure": {"cell": {"a": 5.292, "c": 17.186}, "sites": [["Ca", "6c", 0, 0, 0.283], ["Ni", "18h", 0.156, 0.844, 0.1116], ["Ge", "3a", 0, 0, 0], ["C", "3b", 0, 0, 0.5]], "relaxed_in": "r²SCAN", "starting_structure": "a guess, made by putting other elements into another crystal's structure, and relaxing or resizing it with learned potentials"}, "values": {"mean_charges_e": {"Ca": 1.34, "Ni": -0.18, "Ge": -0.48, "C": -1.09}, "mean_basin_volumes_Å3": {"Ca": 12.8, "Ni": 14.4, "Ge": 18.4, "C": 8.6}}, "ground_state": {"method": "r²SCAN", "program": "our DFT code", "energy_above_hull_meV_per_atom": 0, "magnetic_order": "none"}, "run_times": {"this_property": ["Our DFT code, r²SCAN single point with Bader charges (10 atoms, 675 k-points): 45 s on 4 vCPUs (AMD EPYC)."]}}